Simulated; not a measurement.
{"film": "amorphous In–Zn oxide (In:Zn = 2:1)", "defect": "one H in an oxygen vacancy", "series": "Single H atoms in oxygen vacancies in amorphous In–Zn oxide (In:Zn = 2:1), from site to site", "method": "Plane-wave PAW DFT in our DFT code, at the one k-point (¼, ¼, ¼) and at the film's own fixed lattice. r²SCAN found the structures, with the middle of a smooth cutoff at 330 eV in the searches and then at 540 eV. HSE06, DD-PBE0 and HISS are single points at those structures, at 510 eV. DD-PBE0 has 1/ε∞ = 0.246 of exact exchange, by the film's calculated ε∞, and HISS is a double range-separated hybrid. An even number of electrons was relaxed without spin, and then tested for a lower magnetic state in r²SCAN, but in the hybrids only at saddles with a narrow gap. \"HSE06, relaxed\" is no single point, but has each structure converged again in HSE06. At each charge DFT relaxed starting structures about the site, and for a full shell that stayed there a learned potential proposed more. The lowest form at the site was taken, which needn't be the lowest in the cell. Where hops were searched, it then settled, step by step, into any lower minimum that it reaches with its electrons kept, either over less than 0.2 eV or, if that minimum is no hop away, by a way no higher than its lowest hop. Values are for the settled form unless they say otherwise. Only forms with the H on metal were searched, and a hydroxyl beside trapped electrons may lie lower. Further electrons count as the defect's if a metal within 4.2 Å of the H has a good share of them, so their trap may be a new bond beside it. Some starts at −1 moved metals or an O by 1 to 3 Å to make room for one, and how fast such a form arises is unknown. The learned potential followed up only the first round of those starts, and only where that gave a new or lower form. A hop moves an O or H by over 1.5 Å to another site, or changes what an H is bonded to. It keeps any trapped electrons at every minimum and saddle on its way, and in r²SCAN has a barrier back of at least 0.15 eV. Its barrier is r²SCAN's highest saddle over the start, with no zero-point energy or correction for images. Where it has several, those within 0.1 eV of that one were tested too, and some lower ones, as where its prefactor is large. Its rate adds the waiting time over any of them that lengthens the wait by a quarter or more in some method. An untested one may still be the slowest. A rate is along that one way, and counts no time in any minimum but the start. A hop's end may fall further. A single hop may be undone, so these aren't the activation energies of diffusion. Climbing-image nudged elastic bands (NEBs) ran towards the likeliest neighbouring minima. A saddle was sought at each hump, and any that converged was relaxed down both sides, until saddles, or NEBs with no hump, joined the two ends, or a few rounds had run. The lowest hops found are given, with each sort of end in turn. Rates are from harmonic transition-state theory with quantum modes and no thermal expansion, times Skodje and Truhlar's tunnelling factor for a parabolic barrier. A prefactor is one saddle's rate divided by exp(−barrier/kT), so it includes the zero-point energy, which the barrier leaves out. Every method's rate has r²SCAN's prefactor, in which any other mode within 15 cm⁻¹ of zero counts as 15. The modes are the whole cell's, at the lower cutoff. Structures and charges are r²SCAN's. In, Ga and Zn count as bonded to O within 2.65, 2.35 and 2.5 Å, and to H within 2.45, 2.2 and 2.25. A bond to O is broken or made if it passes that by 0.15 Å on both sides. Coordinates are in Å from the O, the vacant site, the H or the middle of two H.", "film's_making": "The film is modelled by 8 cubic, periodic and stoichiometric cells of 168 atoms, with no surface and no hydrogen of their own. A learned potential cooled each from a melt, at 30 K/ps from 1,900 to 700 K, at no pressure. Most compositions were cooled more slowly, but those like this one then tend to crystallise. r²SCAN relaxed the cells to zero pressure, though a cube keeps a shear stress of about 1 GPa, and aged them: it put a vacancy (neutral, and +2) or a proton at each O, or a hydride beside each metal atom, relaxed, undid that and relaxed again, and kept any form that was over 0.04 eV lower with no O–O or metal–metal bond. A wider search can still find lower ones. A sputtered or ALD film isn't made so, and its structure may differ.", "known_errors": "At 34 sites r²SCAN's search was repeated with twice the effort and another seed. Of their 50 lowest barriers, 37 stayed within 0.05 eV. The rest moved by a median of 24%, and three several-fold, mostly as the defect began in another form. At the full cutoff and with opposite finite differences, 12 hops' r²SCAN prefactors moved by 0.08 of a decade (root mean square; 20%), but the harmonic approximation itself wasn't tested. Converged again in cells eight times as large, in r²SCAN at the lower cutoff, 61 barriers moved by 0.10 eV (root mean square; 12% of their mean), and most where the defect rearranges the film widely. Nine more had saddles whose filled level lay over r²SCAN's conduction edge or within 0.3 eV of it, and at least four of those ionised. Even with their electrons kept at the defect, the nine fell by 25% on average (17% in HSE06 at those structures), and two by over 75%. At the same structures, 31 r²SCAN barriers differed in VASP by 0.05 eV (root mean square; 6%). Against the RPA at the same structures, 36 barriers of defects with H were on average 12% lower in r²SCAN, and 7 to 8% in HSE06 and DD-PBE0, while HISS's scattered by 12%. For 24 of bare vacancies, the root mean square difference was 5% in HSE06 and DD-PBE0, 10% in r²SCAN and 14% in HISS.", "lab_check": "We found no measured barrier or rate that is known to be this defect's, so these values are unchecked. Models of films' anneals and transistors' drift that were built on like calculations have missed their tests against measurements.", "cell": {"atoms": "In48 Zn24 O96", "side_Å": 13.01, "film's_density_g/cm³": 6.48}, "site": "cell 7, site 78 (In3Zn), an O that was chosen at random, apart from its cell's others", "charges": [{"charge": "+1", "start": {"vacant_O_site_in_the_perfect_film": {"its_metals_(and_how_many_O_each_has)": "Zn at 2.10 Å (5 O), In at 2.15 Å (6 O), In at 2.17 Å (5 O), In at 2.30 Å (5 O)", "Bader_charge_e": -1.3, "electron's_potential_energy_over_the_mean_at_O_eV": 0.03}, "hydrogen_is": "H on metal", "hydrogen": [{"nearest_O_Å": 2.629, "its_metals": "In at 1.92 Å (4 O), In at 2.03 Å (4 O)", "Bader_charge_e": -0.48}]}, "search": "50 relaxations at neighbouring places, 22 NEBs and 25 saddles", "ionising": "It can give electrons to the conduction band, as it becomes a hydroxyl. In r²SCAN the lowest such way found has its top 1.31 eV over the start. That is only an upper bound, and has no rate, since the band lies well over its true edge at this k-point.", "hops": [{"hop": "from H on metal to a hydroxyl", "saddles_on_the_way": 1, "H_moves_Å": [2.46], "film's_change": {"furthest_move": "O by 0.49 Å", "bonds_made": "1 Zn–O"}, "saddle": {"its_unstable_mode_moves_most": "H", "hydrogen": [{"nearest_O_Å": 1.55, "its_metals": "In at 1.88 Å (4 O), In at 2.25 Å (4 O)", "Bader_charge_e": -0.15}], "atoms_within_3.5_Å_of_the_moving_H_xyz": "H 0.00 0.00 0.00; O -0.86 1.03 -0.78; In 1.75 -0.67 -0.16; In -0.24 -0.01 2.24; Zn -2.49 0.08 -0.23; O -1.86 -1.43 -1.30; In -0.75 -0.07 -2.61; O 1.82 0.05 2.08; O 1.37 -0.77 -2.30; O -2.24 -0.14 1.66; Zn -0.77 2.83 -0.23; Zn 2.18 1.81 1.20; O 3.19 0.88 -0.28; O 0.88 3.12 0.91; In -1.08 -3.19 -0.32", "imaginary_wavenumber_cm⁻¹": 953}, "end": {"hydrogen_is": "a hydroxyl", "hydrogen": [{"nearest_O_Å": 0.983, "next_O_Å": 2.77, "between_those_O_Å": 2.73, "nearest_O's_metals": "Zn at 1.95 Å (4 O), Zn at 2.08 Å (4 O), In at 2.24 Å (6 O)", "Bader_charge_e": 0.48}], "trapped_electrons": {"of_the_highest_filled_level": "In with 4 O has 16% (and gains 0.67 e), In with 5 O has 5% (and gains 0.17 e)", "closest_of_those_metals": "In–In at 3.57 Å, against 3.71 in the perfect film"}}, "end_over_the_start_eV": {"r²SCAN": 0.28, "HSE06": 0.25, "DD-PBE0": 0.26, "HISS": 0.48, "HSE06, relaxed": 0.24}, "barrier_eV": {"r²SCAN": 1.15, "HSE06": 1.2, "DD-PBE0": 1.2, "HISS": 1.4, "HSE06, relaxed": 1.21}, "barrier's_range_across_methods": {"eV": 0.24, "percent_of_their_mean": 20}, "zero-point_change_eV": -0.06, "rates": {"100 °C": {"prefactor_THz": 120.0, "log10_of_the_rate_per_second": {"r²SCAN": -1.5, "HSE06": -2.1, "DD-PBE0": -2.2, "HISS": -4.8, "HSE06, relaxed": -2.2}, "range_in_decades": 3.3, "H's_rate_over_D's": 2.2}, "250 °C": {"prefactor_THz": 65.0, "log10_of_the_rate_per_second": {"r²SCAN": 2.7, "HSE06": 2.3, "DD-PBE0": 2.2, "HISS": 0.4, "HSE06, relaxed": 2.2}, "range_in_decades": 2.3, "H's_rate_over_D's": 1.7}, "400 °C": {"prefactor_THz": 52.0, "log10_of_the_rate_per_second": {"r²SCAN": 5.1, "HSE06": 4.7, "DD-PBE0": 4.7, "HISS": 3.3, "HSE06, relaxed": 4.7}, "range_in_decades": 1.8, "H's_rate_over_D's": 1.6}}}, {"hop": "from H on metal to a hydroxyl", "saddles_on_the_way": 3, "H_moves_Å": [3.82], "film's_change": {"furthest_move": "Zn by 1.36 Å", "move_over_0.5_Å": "3 Zn, 3 O and 3 In", "bonds_broken": "4 In–O and 1 Zn–O", "bonds_made": "2 In–O and 3 Zn–O"}, "saddle": {"its_unstable_mode_moves_most": "H", "hydrogen": [{"nearest_O_Å": 1.53, "its_metals": "In at 1.95 Å (4 O), In at 2.09 Å (5 O), Zn at 2.16 Å (4 O)", "Bader_charge_e": -0.1}], "atoms_within_3.5_Å_of_the_moving_H_xyz": "H 0.00 0.00 0.00; O -1.03 -1.02 -0.50; In 1.83 0.59 -0.30; In -1.05 1.36 -1.19; Zn -0.91 -1.36 1.41; O 0.66 0.75 -2.28; O -2.36 1.30 0.45; O -0.48 -0.03 2.81; O 0.77 -2.45 1.34; O 2.48 -1.27 -1.00; O 2.44 0.37 1.74; Zn 0.85 1.44 2.55; In -3.18 -0.54 -0.30; In 1.10 -1.26 -2.86; O -2.55 0.37 -2.28", "imaginary_wavenumber_cm⁻¹": 1185}, "end": {"hydrogen_is": "a hydroxyl", "hydrogen": [{"nearest_O_Å": 0.967, "next_O_Å": 2.04, "between_those_O_Å": 2.99, "nearest_O's_metals": "Zn at 1.96 Å (4 O), Zn at 2.06 Å (5 O), In at 2.24 Å (6 O)", "Bader_charge_e": 0.57}], "trapped_electrons": {"of_the_highest_filled_level": "In with 4 O has 19% (and gains 0.68 e), In with 4 O has 7% (and gains 0.22 e), In with 4 O has 4% (and gains 0.14 e)", "closest_of_those_metals": "In–In at 3.20 Å, against 3.20 in the perfect film"}}, "end_over_the_start_eV": {"r²SCAN": 0.04, "HSE06": 0.08, "DD-PBE0": 0.1, "HISS": 0.54, "HSE06, relaxed": 0.07}, "barrier_eV": {"r²SCAN": 1.88, "HSE06": 1.96, "DD-PBE0": 1.98, "HISS": 2.38, "HSE06, relaxed": 1.96}, "barrier's_range_across_methods": {"eV": 0.49, "percent_of_their_mean": 24}, "zero-point_change_eV": -0.07, "rates": {"100 °C": {"prefactor_THz": 91.0, "log10_of_the_rate_per_second": {"r²SCAN": -11.5, "HSE06": -12.5, "DD-PBE0": -12.7, "HISS": -18.1, "HSE06, relaxed": -12.5}, "range_in_decades": 6.7, "H's_rate_over_D's": 2.9}, "250 °C": {"prefactor_THz": 35.0, "log10_of_the_rate_per_second": {"r²SCAN": -4.6, "HSE06": -5.3, "DD-PBE0": -5.5, "HISS": -9.4, "HSE06, relaxed": -5.3}, "range_in_decades": 4.8, "H's_rate_over_D's": 1.9}, "400 °C": {"prefactor_THz": 24.0, "log10_of_the_rate_per_second": {"r²SCAN": -0.7, "HSE06": -1.3, "DD-PBE0": -1.4, "HISS": -4.4, "HSE06, relaxed": -1.3}, "range_in_decades": 3.7, "H's_rate_over_D's": 1.6}}, "notes": ["At the end, in r²SCAN, the highest filled level lies over the conduction edge or within 0.3 eV of it, so in a larger cell the band may take its electrons."]}, {"hop": "H moves among the metals", "saddles_on_the_way": 3, "H_moves_Å": [3.97], "film's_change": {"furthest_move": "Zn by 1.25 Å", "move_over_0.5_Å": "1 Zn, 3 O and 1 In", "bonds_broken": "2 In–O and 1 Zn–O", "bonds_made": "2 In–O and 3 Zn–O"}, "saddle": {"its_unstable_mode_moves_most": "H", "hydrogen": [{"nearest_O_Å": 2.514, "its_metals": "In at 1.96 Å (4 O), Zn at 2.07 Å (4 O)", "Bader_charge_e": -0.46}], "atoms_within_3.5_Å_of_the_moving_H_xyz": "H 0.00 0.00 0.00; In -1.63 1.09 -0.08; Zn -0.57 -1.85 0.74; Zn 1.71 0.55 1.40; O -2.16 -0.66 1.11; O 1.04 -1.31 1.93; O -0.75 1.73 -1.80; O 0.93 -2.90 -0.25; In 0.41 0.60 -2.99; O 1.77 -0.81 -2.47; O 1.04 2.22 1.98; O 3.15 0.11 0.12", "imaginary_wavenumber_cm⁻¹": 234}, "end": {"hydrogen_is": "H on metal", "hydrogen": [{"nearest_O_Å": 2.362, "its_metals": "In at 1.85 Å (4 O), In at 1.99 Å (5 O)", "Bader_charge_e": -0.43}]}, "end_over_the_start_eV": {"r²SCAN": 1.63, "HSE06": 1.62, "DD-PBE0": 1.63, "HISS": 1.85}, "barrier_eV": {"r²SCAN": 1.94, "HSE06": 1.87, "DD-PBE0": 1.89, "HISS": 2.03, "HSE06, relaxed": 1.88}, "barrier's_range_across_methods": {"eV": 0.16, "percent_of_their_mean": 8}, "zero-point_change_eV": -0.04, "other_saddles_that_slow_it": [{"over_r²SCAN's_highest_eV": {"r²SCAN": -0.09, "HSE06": -0.07, "DD-PBE0": -0.07, "HISS": -0.08}, "imaginary_wavenumber_cm⁻¹": 63, "zero-point_change_eV": -0.01, "prefactor_THz": {"100 °C": 3.2, "250 °C": 3.3, "400 °C": 3.4}}], "rates": {"100 °C": {"prefactor_THz": 23.0, "log10_of_the_rate_per_second": {"r²SCAN": -13.0, "HSE06": -12.2, "DD-PBE0": -12.4, "HISS": -14.3, "HSE06, relaxed": -12.3}, "range_in_decades": 2.0, "H's_rate_over_D's": 1.4}, "250 °C": {"prefactor_THz": 19.0, "log10_of_the_rate_per_second": {"r²SCAN": -5.6, "HSE06": -5.1, "DD-PBE0": -5.2, "HISS": -6.6, "HSE06, relaxed": -5.2}, "range_in_decades": 1.4, "H's_rate_over_D's": 1.2}, "400 °C": {"prefactor_THz": 18.0, "log10_of_the_rate_per_second": {"r²SCAN": -1.6, "HSE06": -1.2, "DD-PBE0": -1.3, "HISS": -2.3, "HSE06, relaxed": -1.2}, "range_in_decades": 1.1, "H's_rate_over_D's": 1.2}}, "notes": ["At the end, relaxing in HSE06 led to another structure, with a move of 1.1 Å, so that has no value.", "Its rates, and H's over D's (in r²SCAN), count the other saddle given too, while the barrier and the prefactor beside them are those of r²SCAN's highest alone. A height over it is from single points at both saddles, as the search left them, with spin tested only at a narrow gap. Relaxed HSE06 takes HSE06's."]}]}], "note_on_the_runs": "A run of rough relaxations has up to four, with the time of all and the steps of the longest.", "run_times": ["rough r²SCAN relaxations of a search, in our DFT code, 9 runs (168 atoms): 416 to 681 s each on 4 vCPUs (AMD EPYC).", "rough r²SCAN relaxations of a search, in our DFT code, 9 runs (168 atoms): 227 to 370 s each on 8 vCPUs (AMD EPYC).", "rough r²SCAN bands, with their saddles and descents, in our DFT code, 22 runs (168 atoms): 105 to 1,731 s each on 8 vCPUs (AMD EPYC).", "r²SCAN saddle search and single point, in our DFT code, 4 runs (168 atoms): 180 to 223 s each on 8 vCPUs (AMD EPYC).", "single points in HSE06, DD-PBE0, HISS, with the search for lower states, in our DFT code, 6 runs (168 atoms): 37 to 109 s each on one H200.", "HSE06 saddle search and single point, in our DFT code, 3 runs (168 atoms): 28 to 33 s each on one H200.", "r²SCAN relaxation and single point, in our DFT code, 3 runs (168 atoms): 143 to 174 s each on 8 vCPUs (AMD EPYC).", "HSE06 relaxation and single point, in our DFT code, 3 runs (168 atoms): 21 to 35 s each on one H200.", "the whole cell's rough r²SCAN force constants, by finite differences, in our DFT code, 4 runs (168 atoms): 168 to 191 s each on one H200.", "the whole cell's rough r²SCAN force constants, by finite differences, in our DFT code (168 atoms): 188 s on one H100.", "single points in r²SCAN, HSE06, DD-PBE0, HISS, with the search for lower states, in our DFT code, 2 runs (168 atoms): 42 to 68 s each on one H100."]}